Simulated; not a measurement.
{"reaction": "Ir(hfac)(CO) + N2O → IrO(hfac)(CO) + N2", "what": "Oxidation in the gas: N2O gives its O to the metal.", "abbreviations": {"hfac": "hexafluoroacetylacetonate, C5HO2F6"}, "about": "One reaction of two uncharged molecules in the gas. The first is a precursor for atomic layer or chemical vapour deposition, a fragment of one or the product of its earlier exchanges, and the other a co-reactant, etchant, by-product or radical that it may meet. Such reactions run where doses overlap, and are only analogues of those on a surface. The reaction was listed by rule, so the same pair may react faster in another way, and its molecules may never have been made. Each is taken as a monomer, though some, such as BH3 and many of Al's, dimerise. Formulas show which atoms are joined, and no multiple bonds.", "method": {"program": "PySCF 2.15.1, in Gaussian basis sets with density fitting. Elements beyond Kr have scalar-relativistic core potentials, and lighter ones no relativity.", "search": "The learned potential OrbMol-v2 searched each molecule's shapes, conformers and spins. It sought the path from random guesses with the bonds half made, and by drawing the free molecules together, and followed each saddle down on both sides. Isomers of one complex are taken to interconvert freely.", "structures": "The lowest few forms of each molecule and the lowest path's saddles were relaxed in ωB97X-D3(BJ), in def2-TZVP with def2-SVP on C and H. So were that path's intermediates, and the reactants' complex and the deepest one where the potential binds them by over 34 kJ/mol, in one whole spin. That functional also gave the harmonic vibrations (by finite differences), the dipoles, the Mayer bond orders and the Hirshfeld charges, whose free atoms are spherical, spin-restricted Hartree–Fock ones.", "energies": "Single points on those structures in def2-TZVPD, with no counterpoise correction. ωB97M-V is the main method, and each molecule has the spin that is lowest in it. Open shells are unrestricted, and so is a singlet saddle, pair's complex or molecule with a partly filled d shell, where ωB97X-D3(BJ) finds that lower. Those states were tested for stability only in that functional, from which the others start. The d⁰ molecules of Cr, Ru and Os were tested too, unless a doubt says otherwise, but are taken as open shells only where all four functionals prefer that by 8 kJ/mol or more, since exact exchange favours it. Other singlet molecules are restricted and untested. r²SCAN has no exact exchange, and usually puts barriers too low. Spin–orbit coupling is left out, but for the levels of free O, OH and halogen atoms, which are from separate first-order PBE0 runs in our DFT code.", "thermal_terms": "Ideal gases at 1 bar, of rigid rotors with unscaled harmonic vibrations, each in one conformer. The entropy of modes under about 100 cm⁻¹ is damped by Grimme's formula. All the methods share these terms.", "rates": "Transition-state theory from the free reactants over each saddle, with Eckart's tunnelling. That is in series with their meeting, as hard spheres 5 Å across, and with the products' parting, by detailed balance with such a meeting (or for a single product, with its falling apart at kT/h). They're forward rates, in the limit of high pressure, with any complex in a steady state. An error of 10 kJ/mol changes one eightfold at 300 °C. The shared entropies' error can be tenfold too, and isn't in the spread."}, "known_errors": ["Against measurements on small molecules, ωB97M-V missed three of our five marks. Its reaction enthalpies are off by 7 kJ/mol on average (8%) in 27 cases with no transition metal, which passed, and by 20 (24%) in 14 with one, which missed. Its 16 rates of abstraction are off threefold on average, which passed. Its 12 other rates are off twentyfold, and their changes between like cases by 106%, which missed. The worst are its only two of transition metals: Ti(NMe2)4 with NH3 is ten million times too slow, for no known reason, and Fe(CO)4 with H2, which changes spin, 20,000 times too fast. Its 20 activation energies are off by 7 kJ/mol (42%), which missed. In that order CCSD(T), which lacks that Ti case, is off by 6%, 16%, elevenfold, eightfold and 21%. Four more cases have no calculated rate. Nearly all the rates are of silanes and germanes, and none is of Mo, W, Ru, Rh or Ir, nor of an exchange between centres, a silylation, an addition to an oxo or a transfer of O.", "In 47 random cases with a rate, most of them small, a separate search from other random starts gave one over ten times higher in 1 (2%), by 300,000 times, and over ten times lower in 2.", "DFT refines only the potential's lowest saddle for a stage, unless that fails. "], "molecules": {"Ir(hfac)(CO)": {"spin": "singlet", "charges_e": ["Ir +0.16"], "dipole_D": 1.16, "symmetry_number": 1}, "N2O": {"spin": "singlet", "reacting_bonds": ["N–O 1.18 Å, order 1.74"], "charges_e": ["N +0.22"], "dipole_D": 0.16, "symmetry_number": 1}, "IrO(hfac)(CO)": {"spin": "triplet", "other_spins_over_it_kJ_mol": {"singlet, as one determinant that mixes spins (⟨S²⟩ is 0.78 in ωB97M-V), so the pure spin's gap can be twice this": {"ωB97M-V": 29.8, "PW6B95-D3(BJ)": 27.3, "PBE0-D3(BJ)": 27.6, "r²SCAN-D4": 27.3}}, "reacting_bonds": ["Ir–O 1.77 Å, order 1.70"], "charges_e": ["Ir +0.25"], "dipole_D": 1.92, "symmetry_number": 1}, "N2": {"spin": "singlet", "dipole_D": 0.0, "symmetry_number": 2}}, "reaction_enthalpy_at_298_K_kJ_mol": {"ωB97M-V": -231.4, "PW6B95-D3(BJ)": -209.8, "PBE0-D3(BJ)": -198.1, "r²SCAN-D4": -212.8, "range": "33.3 kJ/mol, 16% of their mean size", "signs": "agree"}, "of_which_zero_point_kJ_mol": -9.1, "reaction_entropy_at_298_K_J_mol_K": 8.8, "ωB97M-V_reaction_free_energy_at_1_bar_kJ_mol": {"100 °C": -234.5, "200 °C": -235.3, "300 °C": -236.2, "400 °C": -237.2}, "paths": [{"whole_spin": "singlet", "tries": 624, "path": "The lowest found. A lower one may exist.", "stages": [{"saddle_between": "the reactants' complex and the products' complex, by descents in DFT", "imaginary_mode_cm-1": "878i", "enthalpy_over_the_free_reactants_at_298_K_kJ_mol": {"ωB97M-V": -5.6, "PW6B95-D3(BJ)": -0.7, "PBE0-D3(BJ)": 2.5, "r²SCAN-D4": -25.6, "range": "28.1 kJ/mol, 327% of their mean size", "signs": "differ"}, "of_which_zero_point_kJ_mol": -5.9, "entropy_at_298_K_J_mol_K": -141.0, "parting": ["N–O 1.52 Å, order 0.70"], "forming": ["Ir–O 1.91 Å, order 0.91"], "other_bonds_between_the_two": ["Ir–N 2.97 Å, order 0.18"], "charge_on_the_first_reactants_atoms_e": -0.1, "structure_Å": "Ir 0.00 0.00 0.00; C 0.85 0.40 1.57; O 1.38 0.66 2.55; O -1.02 -0.38 -1.75; C -0.48 -0.64 -2.85; C 0.89 -0.71 -3.15; H 1.19 -0.95 -4.17; C 1.88 -0.49 -2.19; O 1.76 -0.21 -0.97; C 3.36 -0.58 -2.62; F 3.98 0.58 -2.37; F 3.50 -0.86 -3.92; F 3.98 -1.54 -1.92; C -1.51 -0.90 -3.98; F -0.93 -1.10 -5.17; F -2.34 0.15 -4.09; F -2.24 -1.98 -3.68; N -3.69 1.48 0.73; N -2.68 1.04 0.72; O -1.71 -0.12 0.83"}], "lowest_complexes_found": [{"what": "the reactants' complex", "enthalpy_over_the_free_reactants_at_298_K_kJ_mol": {"ωB97M-V": -133.3, "PW6B95-D3(BJ)": -141.5, "PBE0-D3(BJ)": -150.1, "r²SCAN-D4": -153.7, "range": "20.4 kJ/mol, 14% of their mean size", "signs": "agree"}, "entropy_at_298_K_J_mol_K": -157.6, "parting": ["N–O 1.18 Å, order 1.84"], "forming": ["Ir–O 4.26 Å, order 0.05"], "other_bonds_between_the_two": ["Ir–N 1.97 Å, order 0.66"], "charge_on_the_first_reactants_atoms_e": -0.13}]}, {"whole_spin": "triplet", "tries": 624, "path": "The lowest found. A lower one may exist.", "stages": [{"saddle_between": "the reactants' complex and the products' complex, by descents on the potential, whose saddle is like this one", "imaginary_mode_cm-1": "269i", "enthalpy_over_the_free_reactants_at_298_K_kJ_mol": {"ωB97M-V": 72.0, "PBE0-D3(BJ)": 82.7, "r²SCAN-D4": 64.2, "range": "18.5 kJ/mol, 25% of their mean size", "signs": "agree"}, "of_which_zero_point_kJ_mol": -4.5, "entropy_at_298_K_J_mol_K": -147.9, "parting": ["N–O 1.33 Å, order 1.10"], "forming": ["Ir–O 2.16 Å, order 0.52"], "other_bonds_between_the_two": ["Ir–N 2.37 Å, order 0.36"], "charge_on_the_first_reactants_atoms_e": 0.25, "spin_on_them": 0.99, "structure_Å": "Ir 0.00 0.00 0.00; C -0.03 1.53 1.05; O -0.04 2.47 1.69; O 1.01 0.97 -1.45; C 1.40 0.44 -2.54; C 1.24 -0.87 -2.98; H 1.67 -1.15 -3.95; C 0.53 -1.83 -2.26; O -0.04 -1.70 -1.14; C 0.36 -3.25 -2.85; F 1.00 -3.40 -4.01; F -0.94 -3.50 -3.06; F 0.83 -4.16 -1.99; C 2.15 1.46 -3.42; F 2.58 0.91 -4.57; F 1.34 2.48 -3.72; F 3.21 1.94 -2.77; N -1.73 -1.01 1.27; N -0.88 -1.53 1.88; O 0.41 -1.29 1.68"}]}], "rates": {"whole_spin": "singlet", "°C": [100, 200, 300, 400], "log10_rate_constant_cm3_per_molecule_and_s": {"ωB97M-V": [-13.1, -13.1, -13.1, -13.1], "PW6B95-D3(BJ)": [-13.8, -13.6, -13.5, -13.4], "PBE0-D3(BJ)": [-14.2, -14.0, -13.8, -13.7], "r²SCAN-D4": [-10.3, -10.9, -11.3, -11.5], "range": [3.9, 3.1, 2.5, 2.2]}, "ωB97M-V_log10_chance_per_collision": [-3.6, -3.7, -3.7, -3.7], "ωB97M-V_limited_at_300_°C_by": "a saddle", "ωB97M-V_tunnelling_factor_at_the_highest_saddle": [1.0, 1.0, 1.0, 1.0]}, "doubts": ["An open 5d shell has strong spin–orbit coupling, which is left out, and can move these energies by tens of kJ/mol.", "N2O's saddles are easily missed. In 49 such reactions of carbonyls, half as many tries again raised three rates (6%) by two to six powers of ten, so a far faster path may exist.", "Some of these results are doubtful; see the notes after them."], "notes_on_the_results": {"doubts": ["The triplet saddle didn't converge in PW6B95-D3(BJ).", "The rate is the singlet path's, which the products in their lowest spins can reach only by a change of spin. That crossing wasn't calculated, and can make it far slower, unless they can first form in that spin at little cost.", "Its highest saddle lies below the free reactants in electronic energy, where transition-state theory overstates the rate. No barrier was sought on the way into the complex before it."]}, "run_times": ["search over shapes, conformers and spins, with the learned potential OrbMol-v2, 4 runs (2 to 18 atoms): 12 to 73 s each on 4 vCPUs (AMD EPYC, Intel Xeon).", "ωB97X-D3(BJ) relaxations and vibrations, and single points in four functionals, in PySCF (17 atoms): 5,385 s on 16 vCPUs (Intel Xeon).", "ωB97X-D3(BJ) relaxations and vibrations, and single points in four functionals, in PySCF, 2 runs (2 to 3 atoms): 9 to 39 s each on 4 vCPUs (AMD EPYC).", "ωB97X-D3(BJ) relaxations and vibrations, and single points in four functionals, in PySCF (18 atoms): 7,394 s on 32 vCPUs (AMD EPYC).", "search for a reaction's path, with the learned potential OrbMol-v2, 6 runs (20 atoms): 780 to 1,718 s each on 16 vCPUs (AMD EPYC, Intel Xeon).", "ωB97X-D3(BJ) saddle search and vibrations, and single points in four functionals, in PySCF, 2 runs (20 atoms): 10,707 to 10,971 s each on 32 vCPUs (AMD EPYC).", "ωB97X-D3(BJ) relaxation of a complex, its vibrations, and single points in four functionals, in PySCF (20 atoms): 8,290 s on 32 vCPUs (AMD EPYC)."]}